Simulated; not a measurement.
{"formula": "K2BO2(OH)", "space_group": "Pnma", "property": "band gap", "method": {"name": "HSE06, without phonons or spin–orbit coupling, but for the values that name the coupling", "program": "dft", "known_error": "In our tests on crystals other than halides to which it gave 4 to 6 eV, HSE06 missed 14 measured band gaps by 0.4 eV on average, nearly always too narrow, and 28 edges of absorption by as much, either way."}, "structure": {"cell": {"a": 9.178, "b": 4.097, "c": 10.561}, "sites": [["K", "4c", 0.0643, 0.25, 0.1148], ["K", "4c", 0.1678, 0.25, 0.4428], ["H", "4c", 0.4267, 0.25, 0.7715], ["B", "4c", 0.1505, 0.25, 0.7509], ["O", "4c", 0.0175, 0.25, 0.675], ["O", "4c", 0.1379, 0.25, 0.8784], ["O", "4c", 0.2764, 0.25, 0.6841]], "relaxed_in": "r²SCAN", "starting_structure": "a guess, made by putting other elements into another crystal's structure, and relaxing or resizing it with learned potentials"}, "values": {"band_gap_eV": 5.3, "gap_type": "direct", "valence_top_at": "Γ", "conduction_bottom_at": "Γ", "least_direct_gap_eV": 5.3, "band_gap_with_spin_orbit_eV": 5.3}, "ground_state": {"method": "r²SCAN", "program": "dft", "energy_above_hull_meV_per_atom": 0, "band_gap_eV": 4.19, "magnetic_order": "none"}, "notes_on_the_results": {"notes": ["Spin–orbit coupling doesn't change the gap in r²SCAN on this structure, and so is taken not to change HSE06's."]}, "run_times": {"this_property": ["HSE06 single point with band energies (28 atoms, 12 k-points, bands at 4 k-points): 19 s on 16 vCPUs (AMD EPYC).", "r²SCAN+SOC single point with band energies (28 atoms, 24 k-points, with a search for the band edges over many further k-points): 17 s on 16 vCPUs (AMD EPYC).", "Together these used 9.6 vCPU-minutes.", "Of these, the runs added for a study of the band edges with spin–orbit coupling (methods run: r²SCAN+SOC) used 4.5 vCPU-minutes.", "A calculation may also rest on runs that weren't added for it."]}}